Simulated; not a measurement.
{"property": "ideal compressive strength", "host": "Ru", "host_structure": "fcc", "load": "compression along [1 1 1]", "series": ["Ideal strengths of fcc Ru", "The ideal strength of fcc crystals in compression along [1 1 1]"], "definition": "The crystal is shortened along [1 1 1], which is z, with its atoms and the other five stresses relaxed. The stress and strain along z count as positive in compression. The x axis is along [1 -1 0]. The ideal strength is the first peak of the true stress against the engineering strain, along a path that keeps the cell's periodicity and the symmetry that the load leaves. It is an upper bound for a crystal with no defects, and real ones usually fail far below it.", "method": "r²SCAN, PBEsol and RPBE each relaxed the crystal and followed its own path, in VASP 6.6.1 (a patched build), in a cell of 1 atom with 19,683 k-points and Methfessel–Paxton smearing of 0.16 eV. All values are from plane waves to 600 eV and the PAW dataset Ru_sv_GW. Stresses were corrected for the basis's Pulay stress. An optimiser of ours relaxed whatever the load's symmetry leaves free, until what was left should change the stress by about 1% or 0.02 GPa, though a point, even the peak, can be some 6% high where the crystal is about to give way. The highest point was then nudged, within that symmetry, and relaxed again more tightly. A fall of under 2% or 0.12 GPa isn't counted as a peak. The peak is the highest calculated point, so its strain can be off by half a step, and its stress can be about 2% low. The runs had no spin, and at the highest stress a start from parallel moments found no lower state. r²SCAN's path was tested near its highest stress, and further back if it was unstable there. The test took the phonons by finite displacements (Phonopy), at the 32 wavevectors of a supercell of 32 atoms with 250 k-points, and long waves in every direction from the elastic constants under that stress. It misses instabilities at other wavevectors, and any that has healed by that strain. Wavevectors are in the conventional cell's reciprocal vectors. There is no spin–orbit coupling, zero-point motion or temperature.", "known_errors": "Values of this sort haven't been checked against measurements. In a sample of cases, a finer k-mesh with less smearing moved most peaks by under 1%, but several metals' by up to 7%. Where a curve pauses, the mesh can also decide whether that pause counts as the first peak, and so change the value severalfold. Single points in a second code, our DFT code, on the same structures gave most peak stresses within 2%, and all over 1 GPa within 6%. A metal's first slope is less certain than its peak. ", "peak_stress_GPa": {"r2SCAN": 97.7, "PBEsol": 100.9, "RPBE": 88.1}, "agreement": "The methods span 12.8 GPa, or 13% of their mean size.", "strain_at_the_peak_percent": {"r2SCAN": 14.0, "PBEsol": 14.6, "RPBE": 14.0}, "how_the_path_ends": {"r2SCAN, PBEsol and RPBE": "The stress passes through a smooth peak."}, "earlier_instability": "In r²SCAN the path becomes unstable at about 5.2% strain and 37.5 GPa, which is 38% of its highest stress, by a soft phonon at q = (1, 0, 0). Beyond that the crystal would leave this path. It may fail there, or turn into a less symmetric form that carries more, which wasn't followed.", "peak_stress_over_modulus_under_this_load_r2SCAN": 0.16, "unstrained_crystal": {"space_group": "Fm-3m (225)", "conventional_cell_to_which_the_indices_refer": {"r2SCAN": {"a_ang": 3.785}, "PBEsol": {"a_ang": 3.769}, "RPBE": {"a_ang": 3.829}}, "modulus_under_this_load_from_the_elastic_constants_r2SCAN_GPa": 610, "the_same_from_a_parabola_through_the_path's_first_three_points_r2SCAN_GPa": 607, "structure_r2SCAN": {"cell_ang": [[-1.338, -0.773, 2.185], [1.338, -0.773, 2.185], [0.0, 1.545, 2.185]], "atoms_ang": ["Ru 0.000 0.000 0.000"]}}, "path_r2SCAN": {"columns": ["strain_percent", "stress_GPa", "energy_meV_per_atom", "volume_change_percent", "strain_along_x_percent", "strain_along_y_percent", "the_Ru–Ru_bond_that_stretches_most_ang"], "rows": ["0.0 | 0.0 | 0.0 | 0.0 | 0.0 | 0.0 | 2.676", "0.8 | 5.0 | 1.8 | -0.5 | 0.2 | 0.2 | 2.68", "2.0 | 13.0 | 11.0 | -1.2 | 0.4 | 0.4 | 2.687", "4.0 | 28.0 | 46.0 | -2.3 | 0.9 | 0.9 | 2.699", "6.0 | 44.0 | 108.3 | -3.3 | 1.4 | 1.4 | 2.714", "8.0 | 60.1 | 199.2 | -4.1 | 2.1 | 2.1 | 2.732", "10.0 | 75.8 | 319.8 | -4.6 | 3.0 | 3.0 | 2.756", "12.0 | 89.5 | 469.9 | -4.8 | 4.0 | 4.0 | 2.784", "14.0 | 97.7 | 644.7 | -4.2 | 5.5 | 5.5 | 2.824", "15.0 | 97.6 | 737.6 | -3.6 | 6.5 | 6.5 | 2.85", "16.0 | 94.6 | 830.5 | -2.7 | 7.6 | 7.6 | 2.88"]}, "tests_of_stability_r2SCAN": {"columns": ["strain_percent", "lowest_phonon", "stiffness_of_the_softest_long_wave_GPa"], "rows": ["4.0 | 1.91 THz at q = (1, 0, 0) | 118.2", "6.0 | 1.57i THz at q = (1, 0, 0) | 103.3", "8.0 | 3.40i THz at q = (1, 0, 0) | 84.8", "14.0 | 7.69i THz at q = (1, 0, 0) | 17.1"]}, "path_PBEsol_strain_percent_and_stress_GPa": "0.0 0.0; 0.8 5.14; 2.0 13.4; 4.0 28.6; 6.0 45.0; 8.0 61.6; 10.0 77.6; 12.0 91.7; 14.0 100.5; 14.6 100.9; 16.0 98.2", "path_RPBE_strain_percent_and_stress_GPa": "0.0 -0.01; 0.8 4.46; 2.0 11.6; 4.0 25.0; 6.0 39.3; 8.0 53.8; 10.0 68.0; 12.0 80.5; 14.0 88.1; 16.0 85.8", "at_the_highest_stress_r2SCAN": {"space_group": "R-3m (166)", "stresses_xx_yy_zz_yz_xz_xy_GPa_tension_positive": [-0.02, -0.02, -97.7, 0.0, 0.0, 0.0], "bonds_in_the_cell_with_their_lengths_unstrained_and_here_ang": ["3 Ru–Ru: 2.68 to 2.82", "3 Ru–Ru: 2.68 to 2.49"], "structure": {"cell_ang": [[-1.412, -0.815, 1.879], [1.412, -0.815, 1.879], [0.0, 1.63, 1.879]], "atoms_ang": ["Ru 0.000 0.000 0.000"]}}, "run_times": ["r²SCAN relaxation of the crystal, in VASP (1 atoms): 188 s on 16 vCPUs (AMD EPYC).", "r²SCAN relaxations along the path, in VASP (1 atoms): 830 s on 16 vCPUs (Intel Xeon).", "r²SCAN single point at the peak, and a trial of moments, in VASP (1 atoms): 127 s on 16 vCPUs (Intel Xeon).", "r²SCAN phonons and stiffness of the unstrained crystal, in VASP (32 atoms): 2,394 s on 32 vCPUs (AMD EPYC).", "r²SCAN phonons and stiffness of the strained crystal, in VASP, 4 runs (32 atoms): 3,509 to 5,035 s each on 32 vCPUs (AMD EPYC).", "PBEsol relaxation of the crystal, in VASP (1 atoms): 27 s on 16 vCPUs (AMD EPYC).", "PBEsol relaxations along the path, in VASP (1 atoms): 446 s on 16 vCPUs (AMD EPYC).", "RPBE relaxation of the crystal, in VASP (1 atoms): 34 s on 16 vCPUs (AMD EPYC).", "RPBE relaxations along the path, in VASP (1 atoms): 371 s on 16 vCPUs (AMD EPYC)."]}